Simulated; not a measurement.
{"title": "Diffusion of Re through hexagonal MoC, as an interstitial", "series": ["Guests in hexagonal MoC, between the sites", "Re in conducting carbides, between the sites"], "method": "Plane-wave PAW DFT in our DFT code, in a neutral periodic cell of the ideal crystal, of fixed size, at 0 K, with no zero-point energy or spin–orbit coupling. The learned potential PET-OMat-S 1.0 proposed starting structures, and gives none of the values. r²SCAN relaxed them with quicker settings: a 2×2×2 k-mesh, a smearing of 0.2 eV, coarser grids, larger cores for a host's late metals, and plane waves that fade out around 390 eV. r²SCAN's energies are single points at those structures, on a 6×6×6 mesh (interpolated from a coarser one) with that cutoff at 450 eV and a search for lower electronic and magnetic states, and are extrapolated from a smearing of 0.1 eV to none. PBEsol, RPBE and optB86b-vdW gave single points on the coarse mesh, with spin only where r²SCAN has moments and with those structures stretched to each one's own lattice, and take r²SCAN's correction for the mesh.", "search": "The potential found 36 forms and tried 150 paths between them. r²SCAN then made 37 relaxations, screened the saddles that could matter by single points, and made 34 climbing-image elastic bands, from bent starts. No saddle's vibrations were calculated. The search lets the guest push out a host atom that stays near, but adds no other defect to the ideal crystal. This is diffusion through the perfect lattice, while in a real film grain boundaries are often much faster.", "definitions": "The migration barrier is the highest saddle of the lowest path found on which the guest can travel without end, over the defect's lowest form. The highest saddle over the guest's own element is the solution energy plus the barrier. The guest comes from hexagonal close-packed Re. The host's formation energy takes its carbon from diamond. A relaxation volume is by how much the defect would swell the crystal at a fixed shape (which the bulk modulus also assumes), and directions are on the conventional cell's three axes.", "known_errors": "Interstitials' barriers in compounds haven't been checked against measurements. In tests, a final mesh 1.6 times as dense moved 9 barriers by 0.01 eV on average (0.4% of their size, and 0.03 eV at most), and 21 vacancies' formation energies by 0.03 eV on average (1.4% of their size, and 0.13 eV at most). Cells of twice the size moved 14 barriers by 0.09 eV on average (3.0% of their size, and 0.39 eV at most), and 12 vacancies' formation energies by 0.07 eV on average (2.3% of their size, and 0.29 eV at most). VASP in our DFT code's place moved 7 barriers by 0.01 eV on average (0.3% of their size, and 0.02 eV at most), and 4 vacancies' formation energies by 0.01 eV on average (0.3% of their size, and 0.02 eV at most). The search can miss a lower path or form. Of 53 routes that a test searched again, twice as hard and with other potentials, 4 ended with a saddle or a resting form over 0.1 eV lower, and 2 with one that much higher, by up to 23% of the barrier. ", "host": {"name": "hexagonal MoC", "structure": "WC type", "space_group": "P-6m2 (187)", "r²SCAN lattice constants, Å": [2.912, 2.912, 2.817], "r²SCAN bulk modulus, GPa": 365, "supercell": "128 sites, at least 11.27 Å from their images", "formation energy, eV per atom": {"r²SCAN": -0.21, "PBEsol": -0.23, "RPBE": -0.18, "optB86b-vdW": -0.23}, "r²SCAN mean Bader charges, e": {"Mo": 1.34, "C": -1.34}, "r²SCAN chemical potentials, in eV from the pure elements'": {"Mo-rich": {"Mo": 0.0, "C": -0.43}, "C-rich": {"Mo": -0.43, "C": 0.0}}}, "values": {"migration barrier, eV": {"r²SCAN": 2.38, "PBEsol": 2.87, "RPBE": 2.43, "optB86b-vdW": 2.54}, "solution energy, eV": {"r²SCAN": 9.21, "PBEsol": 9.01, "RPBE": 8.87, "optB86b-vdW": 9.03}, "highest saddle over the guest's own element, eV": {"r²SCAN": 11.59, "PBEsol": 11.89, "RPBE": 11.3, "optB86b-vdW": 11.58}, "directions": "That barrier is for travel within the (0 0 1) plane or any equivalent.", "migration barrier in all three dimensions (an upper bound), eV": {"r²SCAN": 3.56, "PBEsol": 4.09, "RPBE": 3.59, "optB86b-vdW": 3.77}, "with the guest never resting on a host atom's site": {"lowest such form over the lowest of all, eV": {"r²SCAN": 0.18, "PBEsol": 0.27, "RPBE": 0.2, "optB86b-vdW": 0.22}, "migration barrier from that form, eV": {"r²SCAN": 2.2, "PBEsol": 2.61, "RPBE": 2.23, "optB86b-vdW": 2.32}}, "agreement": "r²SCAN, PBEsol, RPBE and optB86b-vdW put the migration barrier from 2.38 to 2.87 eV, a spread of 21% of r²SCAN's value."}, "rates": {"about": "Each is log₁₀ of a rate in s⁻¹, as ν exp(−E/kT) with that functional's energy. ν is 5.2 THz, the frequency in a sine-shaped well of the limiting hop's r²SCAN height, length and mass. That leaves out the entropy and the number of equivalent hops, which can add two or more decades, and an error of 0.1 eV is 0.75 decades at 400 °C.", "one interstitial's passages over the highest saddle": {"100 °C": {"r²SCAN": -19.4, "PBEsol": -26.1, "RPBE": -20.1, "optB86b-vdW": -21.6}, "400 °C": {"r²SCAN": -5.1, "PBEsol": -8.8, "RPBE": -5.5, "optB86b-vdW": -6.3}, "800 °C": {"r²SCAN": 1.5, "PBEsol": -0.8, "RPBE": 1.3, "optB86b-vdW": 0.8}}}, "the lowest form, in r²SCAN": {"form": "The guest is on a site of Mo, 0.32 Å from its centre. Empty or shared site: C (2.5 Å from the guest). An atom of Mo (2.3 Å from the guest) lies off the sites, 2.22 Å from an atom of C. An atom of C (4.0 Å from the guest) lies off the sites, 1.58 Å from an atom of C.", "guest's nearest atoms' distances, Å": {"C": [2.04, 2.11, 2.18, 2.27, 2.27], "Mo": [2.33]}, "guest's Bader charge, e": 0.85, "guest's Bader volume, Å³": 12.5, "guest's moment, μB": 0.0, "relaxation volume, Å³": 18.6, "atoms around the guest (x y z from it, Å)": "C 1.43 -0.63 1.30; C -1.56 -0.63 1.27; C 1.39 -0.66 -1.55; C -0.11 1.90 1.25; C -1.53 -0.62 -1.56; Mo -0.88 1.50 -1.55; Mo -0.10 0.24 2.68; Mo 1.37 -2.31 -0.16; Mo -1.56 -2.30 -0.16; Mo 2.82 0.24 -0.16; Mo -3.01 0.25 -0.16; Mo 1.33 2.72 -0.13; Mo 0.00 0.05 -3.14; C -0.11 -3.13 1.25; Mo -1.74 2.97 0.03"}, "the highest saddle, in r²SCAN": {"on a hop in which": "an atom of C moves 1.67 Å, an atom of C moves 1.67 Å and the guest moves 1.33 Å", "guest's nearest atoms' distances, Å": {"C": [1.95, 1.97, 1.98], "Mo": [2.38, 2.38, 2.39, 2.39, 2.41, 2.41]}, "guest's Bader charge, e": 0.15, "guest's Bader volume, Å³": 11.9, "guest's moment, μB": 0.0, "relaxation volume, Å³": 24.8, "atoms around the guest (x y z from it, Å)": "C -1.70 0.97 0.00; C 1.74 0.94 0.00; C 0.05 -1.98 0.00; Mo 0.04 1.83 1.52; Mo 0.04 1.83 -1.52; Mo -1.57 -0.96 1.52; Mo -1.57 -0.96 -1.52; Mo 1.63 -0.95 -1.51; Mo 1.63 -0.95 1.51; C -1.46 0.84 -2.84; C -1.46 0.84 2.84; C 1.52 0.84 2.84; C 1.52 0.84 -2.84; C 0.03 -1.74 2.84; C 0.03 -1.74 -2.84; C 0.03 3.39 0.00; C -2.93 -1.73 0.00; C 2.99 -1.73 0.00"}, "path": {"about": "Energies here are r²SCAN's with the quicker settings, over form A, which is the lowest with the final ones. These hops can be repeated without end, and each round advances the guest by 2.52 Å along [1 2 0] on average.", "forms": {"A": {"energy, eV": 0.0, "form": "The guest is on a site of Mo, 0.32 Å from its centre. Empty or shared site: C (2.5 Å from the guest). An atom of Mo (2.3 Å from the guest) lies off the sites, 2.22 Å from an atom of C. An atom of C (4.0 Å from the guest) lies off the sites, 1.58 Å from an atom of C."}, "B": {"energy, eV": 0.2, "form": "The guest lies off the sites, 0.91 Å from the nearest. Empty or shared site: C (0.9 Å from the guest). An atom of C (2.2 Å from the guest) lies off the sites, 1.57 Å from an atom of C."}, "C": {"energy, eV": 1.45, "form": "The guest is on a site of C, 0.62 Å from its centre. Empty or shared site: Mo (1.6 Å from the guest). An atom of C (2.2 Å from the guest) lies off the sites, 1.62 Å from an atom of C. An atom of Mo (2.3 Å from the guest) lies off the sites, 2.01 Å from an atom of C."}}, "hops": [{"from": "B", "to": "C", "in which": "the guest moves 0.91 Å", "top, eV": 1.56}, {"from": "C", "to": "B", "in which": "the guest moves 0.91 Å", "top, eV": 1.56}, {"from": "B", "to": "B", "in which": "an atom of C moves 1.67 Å, an atom of C moves 1.67 Å and the guest moves 1.33 Å", "top, eV": 2.4}]}, "run_times": ["r²SCAN relaxation of the perfect supercell, in our DFT code (128 atoms): 54 s on 16 vCPUs (AMD EPYC).", "r²SCAN single points at the full cutoff, on the fine mesh with a search for lower electronic states, and on the coarse mesh, in our DFT code (128 atoms): 450 s on 16 vCPUs (AMD EPYC).", "single points in PBEsol, RPBE, optB86b-vdW, in our DFT code (128 atoms): 96 s on 8 vCPUs (AMD EPYC).", "relaxations of a reference crystal or molecule in each functional, in our DFT code, 8 runs (1 to 8 atoms): 5 to 15 s each on 8 vCPUs (AMD EPYC).", "a search for forms and paths with the learned potential PET-OMat-S 1.0, which only proposes structures, 2 runs (129 atoms): 3,039 to 3,629 s each on 8 vCPUs (AMD EPYC).", "a stretch of the search for the lowest path, which is many r²SCAN relaxations and elastic bands, in our DFT code (129 atoms): 985 s on one H100.", "r²SCAN single points at the full cutoff, on the fine mesh with a search for lower electronic states, and on the coarse mesh, in our DFT code, 4 runs (129 atoms): 29 to 43 s each on one H100.", "single points in PBEsol, RPBE, optB86b-vdW, in our DFT code (129 atoms): 22 s on one H100."]}